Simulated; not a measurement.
{"formula": "SrPd2Bi", "space_group": "Pna2_1", "property": "plasma frequency and Fermi velocity", "method": {"name": "r²SCAN", "program": "The DFT code and BoltzTraP2 26.3.1", "known_error": "In our tests on 28 metals, its plasma frequencies missed the measured ones by 13% in the median and were mostly too high, most of all in the magnets Fe and FeSn, at 1.7 and 2.6 times the measured."}, "notes": ["BoltzTraP2 interpolated the bands from 1701 irreducible k-points. The sums over the Fermi surface are at 300 K, without spin–orbit coupling. The plasma frequency is Drude's, unscreened. All electrons are taken to have one mean free path λ, which isn't calculated. Correlations that make electrons heavier are left out."], "caution": "The crystal's structure or ground state is in some doubt; see the notes after the results.", "values": {"plasma_frequency_eV": 2.26, "rms_fermi_velocity_1e5_m_per_s": 4.2, "resistivity_times_mean_free_path_1e-16_ohm_m2": 44.8, "lowest_plasma_frequency_eV": 1.53, "highest_plasma_frequency_eV": 3.0, "resistivity_times_mean_free_path_along_best_axis_1e-16_ohm_m2": 27.7, "resistivity_times_mean_free_path_along_worst_axis_1e-16_ohm_m2": 79.4}, "structure": {"cell": {"a": 7.822, "b": 6.532, "c": 7.378}, "sites": [["Sr", "4a", -0.0101, 0.1506, 0], ["Pd", "4a", 0.1435, 0.6419, 0.1401], ["Pd", "4a", 0.1806, 0.5155, 0.7588], ["Bi", "4a", 0.1439, 0.3491, 0.411]], "relaxed_in": "r²SCAN", "starting_structure": "a guess, made by putting other elements into another crystal's structure, and relaxing or resizing it with learned potentials"}, "ground_state": {"method": "r²SCAN", "program": "dft", "energy_above_hull_meV_per_atom": 0, "magnetic_order": "none"}, "notes_on_the_results": {"notes": ["The plasma frequency is 3.00 eV along c, 1.99 along a and 1.53 along b, with a root mean square of 2.26. On their own k-mesh, these sums have 0.26 states per eV and atom at the Fermi level.", "The resistivity times λ is 27.7 × 10⁻¹⁶ Ω m² along c, 54.8 along a and 79.4 along b, with a harmonic mean of 44.8.", "The remaining notes are on the crystal's structure and ground state.", "Learned potentials relaxed some other structures of this formula and put them higher, and DFT didn't calculate them, so one may still be lower."]}, "run_times": {"this_property": ["r²SCAN single point with band energies, 11 runs (16 atoms, 120 k-points): from 26 s (bands at 45 k-points) to 3.0 min (bands at 320 k-points) on 16 vCPUs, summing to 21 min.", "BoltzTraP2, band interpolation and Boltzmann transport, 5 runs (16 atoms, 8 bands): from 3 s (45 irreducible k-points) to 14 s (1,701 irreducible k-points) on 4 vCPUs, summing to 28 s.", "Together these used 5.5 vCPU-hours."]}}